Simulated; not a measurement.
{"formula": "Y3Mg3PtGe2", "space_group": "P-62m", "property": "Bader charges", "method": {"name": "r²SCAN, with Bader's analysis of the density", "program": "our DFT code", "known_error": "In our tests on over 100 crystals, our DFT code's and VASP's mean charges of an element differed by 0.01 e in the median, and by about 0.3 e at most, in perchlorates, where our DFT code's match a calculation with all the electrons."}, "notes": ["A Bader charge is not an oxidation state: in a salt it's usually smaller, and in an alloy it also counts how the atoms share the space.", "Our own script averages the atoms' charges, and gives any maximum of the density on a bond between two like atoms of a non-metal or metalloid to those atoms.", "Electrons between the atoms, as in an electride, count as an atom's unless the density has a maximum there.", "The values leave out spin–orbit coupling."], "values": {"mean_charges_e": {"Y": 1.61, "Mg": 1.47, "Pt": -4.06, "Ge": -2.59}, "mean_basin_volumes_Å3": {"Y": 17.0, "Mg": 7.0, "Pt": 47.8, "Ge": 37.4}}, "structure": {"cell": {"a": 7.262, "c": 4.262}, "sites": [["Y", "3f", 0.4133, 0, 0], ["Mg", "3g", 0.7614, 0, 0.5], ["Pt", "1a", 0, 0, 0], ["Ge", "2d", "1/3", "2/3", 0.5]], "relaxed_in": "r²SCAN", "starting_structure": "a guess, made by putting other elements into another crystal's structure, and relaxing or resizing it with learned potentials"}, "ground_state": {"method": "r²SCAN", "program": "our DFT code", "energy_above_hull_meV_per_atom": 0, "magnetic_order": "none"}, "run_times": {"this_property": ["Our DFT code, r²SCAN single point with Bader charges (9 atoms, 588 k-points): 21 s on 4 vCPUs (AMD EPYC)."]}}